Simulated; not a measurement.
{"material": "P-6m2 WC(11-20) on Pnma SrZnO₂(001)", "family": "metals on semiconductors and insulators", "design": {"substrate": "SrZnO2", "film": "WC", "fit": 1}, "method": "One abrupt interface between two stoichiometric slabs in vacuum, at 0 K, with the film strained to the substrate. Indices are on the axes of each space group's standard setting. Each crystal was relaxed beforehand in r²SCAN+rVV10 in VASP. The learned potential PET-MAD ranked its faces and endings, and with D3 chose the arrangement, and but for magnetic metals and some other magnets set the film's thinning and inner displacements and each slab's far face, which DFT holds as they are. r²SCAN+rVV10 in our DFT code (PAW, 480 eV, dipole correction) relaxed up to 6 Å on each side of the interface, and the same atoms of each slab alone, for up to three pairs of endings. The values are those of the pair with the highest work of separation less the cost of its two cuts, which is the potential's less what the bare slabs gain in DFT. Band edges are those of the unstrained bulk crystals in HSE06, plus any spin–orbit shift from r²SCAN in VASP, lined up by the atoms' potentials in each slab's middle, and followed to the interface along any field there.", "check_against_measurements": {"summary": "The barriers were compared with published measurements on 249 pairs, whatever face was measured and with a pair's two barriers related by its measured gap, and were 0.45 eV off for electrons and 0.53 for holes (root mean square), with the largest misses on wide gaps. Their differences between two substrates under one metal beat predicting none, though for electrons only narrowly without the gaps of over 5 eV, but those between two metals on one substrate didn't: they were 0.44 eV off against 0.38, though 70% of those measured at 0.2 eV or more had the right sign. The works were compared with those of 62 pairs, mostly from liquid drops on ceramics or glass and then raised by 28% (the median by which the solid metals' calculated surface energies exceed their liquids' measured surface tensions), and were 0.76 J/m² too high on average, most of all on nitrides, SiC and diamond, and their differences were worse than predicting none (1.04 against 0.54 J/m²). The dipole is unchecked. Where two metals' barriers were calculated to differ by 0.65 eV or more, the measured difference was typically a third of that, so a ranking of metals is the calculation's, and may not hold in real contacts. The 25 electron barriers that were calculated at 0.6 eV or less, with 1.5 eV or more for holes, were 0.5 eV too low on average. About a fifth of the library was added after this comparison: most of its magnets, ordered alloys and semimetals, every crystal of over 24 atoms, and those with Pr, Nd or a noble gas. Eleven electron barriers with those metals, seven of them Cr's, were then 0.77 eV off, or 0.43 without Cr on BN, which was 2.2 eV too low. Three more were stopped unfinished.", "properties": {"electron barrier": {"bar": "missed, with an error in a change of substrate of 0.63 eV, against a bar of 0.40 and 1.31 for predicting no change", "least_change_taken_as_resolved": "0.65 eV"}, "hole barrier": {"bar": "missed, with an error in a change of substrate of 0.80 eV, against a bar of 0.40 and 1.71 for predicting no change", "least_change_taken_as_resolved": "0.8 eV"}}, "failed": {"a barrier's change between two metals on one substrate": "an error of 0.44 eV, against a bar of 0.40 and 0.38 for predicting no change", "work of separation": "an error in a change of 1.04 J/m², against a bar of 0.45 and 0.54 for predicting no change"}}, "known_limit": "Against measurements of liquid metals on crystals with a gap, this method's works of separation did worse than predicting no change. They are those of ideal, clean faces, and can be many times the measured ones, above all on diamond, SiC and nitrides.", "warnings": ["Nothing tests how far the two crystals would react in time, or whether this interface could be grown. Other faces, endings or oxygen contents can give very different values."], "caution": "Some of these results are doubtful; see the notes after them.", "substrate": {"formula": "SrZnO2", "space_group": "Pnma", "lattice_lengths_A": [5.791, 3.333, 11.318], "face": "(001)", "cells_in_the_ending": 1, "outer_planes_before_relaxing": "O, SrZn at 1.0 Å, O₂ at 2.4 Å", "on_the_relaxed_bare_face": "each element's outermost atom lies at a depth of 0.0 Å for O, 0.7 Å for Zn and 1.0 Å for Sr", "hse06_gap_eV": 3.86, "r2scan_rvv10_gap_without_spin_orbit_coupling_eV": 2.74, "spin_orbit_coupling_included": true, "bare_ionisation_energy_eV": 6.43, "bare_electron_affinity_eV": 2.57}, "film": {"formula": "WC", "space_group": "P-6m2", "lattice_lengths_A": [2.905, 2.905, 2.833], "face": "(11-20)", "cells_in_the_ending": 1, "outer_planes_before_relaxing": "WC, WC at 1.5 Å, WC at 2.9 Å", "on_the_relaxed_bare_face": "each element's outermost atom lies at a depth of 0.0 Å for W and 0.1 Å for C", "note": "The lattice lengths are the unstrained crystal's, and the bare levels the strained film's.", "bare_work_function_eV": 4.76}, "fit": "4 cells of WC(11-20) on 3 of SrZnO₂(001), with [1-101] along [100], in 57.9 Å² and 160 atoms; the film is strained by +2.0% and −0.4% in the plane and −0.5% along its normal", "values": {"electron_barrier_eV": 0.69, "hole_barrier_eV": 3.17, "work_of_separation_J_per_m2": 2.4, "shortest_distance_across_A": 1.9, "interface_dipole_eV": 1.5}, "standard_errors": {}, "definitions": {"electron_barrier_eV": "The substrate's conduction edge less the Fermi level.", "hole_barrier_eV": "The Fermi level less the substrate's valence edge.", "work_of_separation_J_per_m2": "The energy to part the interface into two relaxed slabs, with the film still strained.", "shortest_distance_across_A": "The shortest distance between an atom of the substrate and one of the film.", "interface_dipole_eV": "How far joining raises the film's levels against the substrate's, from where a common vacuum level puts them."}, "search": ["the learned potential PET-MAD, with D3's dispersion, relaxed 32 placings, and has a work of separation of 2.53 J/m² for this one", "SrZnO₂ ends, before relaxing and in one cell of its face, in O, SrZn at 1.0 Å, O₂ at 2.4 Å", "WC ends, before relaxing and in one cell of its face, in WC, WC at 1.5 Å, WC at 2.9 Å"], "other_endings": [], "bonding": "shortest distance across 1.90 Å (W–O, the film's atom first); contacts within 1.17 times their covalent radii and 0.7 Å of both atoms' shortest: W–O 5.2 per nm² at 1.90–1.98 Å, C–Zn 1.7 per nm² at 2.08 Å, W–Zn 1.7 per nm² at 2.62 Å, C–Sr 1.7 per nm² at 2.89 Å", "structure": {"cell_A": [[0.0, 5.791, 0.0], [-9.999, 0.0, 0.0], [0.0, 0.0, 48.0]], "symbols": "O Zn Sr O O Sr Zn O O Zn Sr O O Sr Zn O O Zn Sr O O Sr Zn O O Zn Sr O O Sr Zn O O Zn Sr O O Sr Zn O O Zn Sr O O Sr Zn O O Zn Sr O O Sr Zn O O Zn Sr O O Sr Zn O O Zn Sr O O Sr Zn O O Zn Sr O O Sr Zn O O Zn Sr O O Sr Zn O O Zn Sr O O Sr Zn O W C W C W C W C W C W C W C W C W C W C W C W C W C W C W C W C W C W C W C W C W C W C W C W C W C W C W C W C W C W C W C W C", "substrate_atoms": 96, "positions_from_the_learned_potential_A": [[-4.17, 4.41, 7.42], [-5.83, 3.94, 8.12], [-4.17, 0.88, 8.37], [-5.83, 2.44, 9.42], [-5.83, 5.42, 9.74], [-4.17, 3.9, 10.86], [-5.83, 1.1, 10.98], [-4.16, 1.49, 11.95], [-5.83, 4.29, 12.84], [-4.17, 4.61, 13.86], [-5.83, 1.78, 13.87], [-4.17, 0.29, 15.13], [-4.17, 3.19, 15.3], [-5.83, 4.68, 16.56], [-4.17, 1.71, 16.57], [-5.83, 1.39, 17.59], [-4.17, 4.4, 18.5], [-5.83, 4.08, 19.52], [-4.17, 1.11, 19.53], [-5.83, 2.61, 20.79], [-5.83, 5.5, 20.96], [-4.17, 4.01, 22.22], [-5.83, 1.18, 22.23], [-4.17, 1.5, 23.25], [-5.84, 4.56, 24.07], [-4.2, 5.15, 24.97], [-5.89, 2.22, 25.17], [-4.24, 0.74, 26.33], [-4.17, 3.7, 26.52], [-5.84, 5.1, 27.89], [-4.17, 2.22, 27.68], [-5.8, 2.39, 28.69], [-0.83, 4.41, 7.42], [-2.5, 3.94, 8.12], [-0.83, 0.88, 8.37], [-2.5, 2.44, 9.42], [-2.5, 5.42, 9.74], [-0.83, 3.9, 10.86], [-2.5, 1.1, 10.98], [-0.83, 1.49, 11.95], [-2.5, 4.29, 12.84], [-0.83, 4.61, 13.86], [-2.5, 1.78, 13.87], [-0.83, 0.29, 15.13], [-0.83, 3.19, 15.3], [-2.5, 4.68, 16.56], [-0.83, 1.71, 16.57], [-2.5, 1.39, 17.59], [-0.83, 4.4, 18.5], [-2.5, 4.08, 19.52], [-0.83, 1.11, 19.53], [-2.5, 2.61, 20.79], [-2.5, 5.5, 20.96], [-0.83, 4.01, 22.22], [-2.5, 1.18, 22.23], [-0.83, 1.5, 23.25], [-2.49, 4.54, 24.1], [-0.82, 5.46, 24.6], [-2.45, 2.28, 25.26], [-0.84, 0.63, 26.18], [-0.86, 3.3, 27.06], [-2.42, 5.14, 27.52], [-0.45, 2.32, 28.67], [-3.17, 1.24, 28.9], [-7.5, 4.41, 7.42], [-9.16, 3.94, 8.12], [-7.5, 0.88, 8.37], [-9.17, 2.44, 9.42], [-9.17, 5.42, 9.74], [-7.5, 3.9, 10.86], [-9.16, 1.1, 10.98], [-7.5, 1.49, 11.95], [-9.17, 4.29, 12.84], [-7.5, 4.61, 13.86], [-9.17, 1.78, 13.87], [-7.5, 0.29, 15.13], [-7.5, 3.19, 15.3], [-9.17, 4.68, 16.56], [-7.5, 1.71, 16.57], [-9.17, 1.39, 17.59], [-7.5, 4.4, 18.5], [-9.17, 4.08, 19.52], [-7.5, 1.11, 19.53], [-9.17, 2.61, 20.79], [-9.17, 5.5, 20.96], [-7.5, 4.01, 22.22], [-9.17, 1.18, 22.23], [-7.5, 1.5, 23.25], [-9.16, 4.54, 24.13], [-7.45, 5.14, 25.07], [-9.19, 2.27, 25.33], [-7.49, 0.77, 26.49], [-7.45, 3.68, 26.53], [-9.21, 5.14, 27.52], [-7.75, 2.45, 28.11], [-0.71, 0.28, 29.09], [-9.74, 1.29, 40.58], [-1.71, 0.76, 40.56], [-0.94, 5.0, 39.3], [-0.51, 2.84, 39.27], [-9.68, 1.38, 37.8], [-1.77, 0.65, 37.8], [-0.94, 4.99, 36.37], [-0.52, 2.82, 36.36], [-9.69, 1.37, 34.91], [-1.77, 0.65, 34.92], [-0.94, 5.0, 33.48], [-0.53, 2.83, 33.48], [-9.68, 1.38, 32.04], [-1.77, 0.67, 32.02], [-0.91, 5.0, 30.63], [-0.52, 2.89, 30.68], [-2.24, 2.74, 40.58], [-4.21, 2.21, 40.56], [-3.43, 0.66, 39.3], [-3.01, 4.29, 39.27], [-2.18, 2.83, 37.8], [-4.27, 2.1, 37.8], [-3.44, 0.65, 36.37], [-3.02, 4.27, 36.36], [-2.19, 2.82, 34.91], [-4.28, 2.1, 34.92], [-3.44, 0.65, 33.48], [-3.03, 4.28, 33.46], [-2.19, 2.84, 31.99], [-4.29, 2.1, 31.99], [-3.48, 0.59, 30.63], [-2.93, 4.41, 30.67], [-4.74, 4.19, 40.58], [-6.71, 3.66, 40.56], [-5.93, 2.11, 39.3], [-5.51, 5.73, 39.27], [-4.68, 4.28, 37.8], [-6.77, 3.55, 37.8], [-5.94, 2.1, 36.37], [-5.52, 5.72, 36.36], [-4.69, 4.27, 34.9], [-6.78, 3.54, 34.91], [-5.94, 2.09, 33.47], [-5.52, 5.71, 33.46], [-4.68, 4.27, 31.97], [-6.77, 3.53, 31.96], [-6.0, 2.03, 30.59], [-5.45, 0.02, 30.69], [-7.24, 5.63, 40.58], [-9.21, 5.11, 40.56], [-8.43, 3.55, 39.3], [-8.01, 1.39, 39.27], [-7.18, 5.73, 37.8], [-9.27, 4.99, 37.8], [-8.44, 3.55, 36.37], [-8.02, 1.37, 36.36], [-7.19, 5.71, 34.9], [-9.27, 4.99, 34.92], [-8.43, 3.55, 33.47], [-8.01, 1.37, 33.47], [-7.19, 5.71, 31.96], [-9.27, 4.99, 32.0], [-8.53, 3.41, 30.62], [-7.97, 1.42, 30.7]], "relaxed_positions_A": [[-4.17, 4.41, 7.42], [-5.83, 3.94, 8.12], [-4.17, 0.88, 8.37], [-5.83, 2.44, 9.42], [-5.83, 5.42, 9.74], [-4.17, 3.9, 10.86], [-5.83, 1.1, 10.98], [-4.16, 1.49, 11.95], [-5.83, 4.29, 12.84], [-4.17, 4.61, 13.86], [-5.83, 1.78, 13.87], [-4.17, 0.29, 15.13], [-4.17, 3.19, 15.3], [-5.83, 4.68, 16.56], [-4.17, 1.71, 16.57], [-5.83, 1.39, 17.59], [-4.17, 4.4, 18.5], [-5.83, 4.08, 19.52], [-4.17, 1.11, 19.53], [-5.83, 2.61, 20.79], [-5.83, 5.5, 20.96], [-4.17, 4.01, 22.22], [-5.83, 1.18, 22.23], [-4.17, 1.5, 23.25], [-5.83, 4.54, 24.06], [-4.2, 5.15, 24.99], [-5.88, 2.22, 25.22], [-4.17, 0.78, 26.31], [-4.19, 3.73, 26.55], [-5.83, 5.35, 27.86], [-4.08, 2.3, 27.75], [-5.77, 1.98, 28.59], [-0.83, 4.41, 7.42], [-2.5, 3.94, 8.12], [-0.83, 0.88, 8.37], [-2.5, 2.44, 9.42], [-2.5, 5.42, 9.74], [-0.83, 3.9, 10.86], [-2.5, 1.1, 10.98], [-0.83, 1.49, 11.95], [-2.5, 4.29, 12.84], [-0.83, 4.61, 13.86], [-2.5, 1.78, 13.87], [-0.83, 0.29, 15.13], [-0.83, 3.19, 15.3], [-2.5, 4.68, 16.56], [-0.83, 1.71, 16.57], [-2.5, 1.39, 17.59], [-0.83, 4.4, 18.5], [-2.5, 4.08, 19.52], [-0.83, 1.11, 19.53], [-2.5, 2.61, 20.79], [-2.5, 5.5, 20.96], [-0.83, 4.01, 22.22], [-2.5, 1.18, 22.23], [-0.83, 1.5, 23.25], [-2.49, 4.54, 24.07], [-0.82, 5.46, 24.59], [-2.44, 2.29, 25.26], [-0.85, 0.62, 26.18], [-0.88, 3.29, 27.12], [-2.43, 5.17, 27.55], [-0.92, 2.27, 28.78], [-2.93, 1.44, 28.94], [-7.5, 4.41, 7.42], [-9.16, 3.94, 8.12], [-7.5, 0.88, 8.37], [-9.17, 2.44, 9.42], [-9.17, 5.42, 9.74], [-7.5, 3.9, 10.86], [-9.16, 1.1, 10.98], [-7.5, 1.49, 11.95], [-9.17, 4.29, 12.84], [-7.5, 4.61, 13.86], [-9.17, 1.78, 13.87], [-7.5, 0.29, 15.13], [-7.5, 3.19, 15.3], [-9.17, 4.68, 16.56], [-7.5, 1.71, 16.57], [-9.17, 1.39, 17.59], [-7.5, 4.4, 18.5], [-9.17, 4.08, 19.52], [-7.5, 1.11, 19.53], [-9.17, 2.61, 20.79], [-9.17, 5.5, 20.96], [-7.5, 4.01, 22.22], [-9.17, 1.18, 22.23], [-7.5, 1.5, 23.25], [-9.17, 4.5, 24.1], [-7.46, 5.12, 25.03], [-9.18, 2.26, 25.4], [-7.5, 0.71, 26.36], [-7.46, 3.66, 26.56], [-9.22, 5.16, 27.51], [-7.55, 2.79, 28.3], [-0.67, 0.25, 29.12], [-9.73, 1.25, 40.59], [-1.7, 0.72, 40.57], [-0.93, 4.96, 39.31], [-0.51, 2.8, 39.28], [-9.68, 1.34, 37.82], [-1.77, 0.61, 37.82], [-0.94, 4.95, 36.38], [-0.52, 2.78, 36.37], [-9.69, 1.33, 34.93], [-1.77, 0.61, 34.94], [-0.94, 4.95, 33.51], [-0.52, 2.78, 33.49], [-9.69, 1.33, 32.06], [-1.76, 0.61, 32.03], [-0.87, 4.95, 30.65], [-0.49, 2.88, 30.72], [-2.23, 2.7, 40.59], [-4.2, 2.17, 40.57], [-3.43, 0.62, 39.31], [-3.01, 4.24, 39.28], [-2.18, 2.79, 37.82], [-4.27, 2.06, 37.82], [-3.44, 0.61, 36.38], [-3.02, 4.23, 36.37], [-2.19, 2.78, 34.92], [-4.27, 2.06, 34.93], [-3.44, 0.61, 33.48], [-3.03, 4.23, 33.47], [-2.19, 2.8, 32.01], [-4.29, 2.06, 31.99], [-3.45, 0.58, 30.64], [-2.92, 4.38, 30.66], [-4.73, 4.14, 40.59], [-6.7, 3.62, 40.57], [-5.93, 2.06, 39.31], [-5.51, 5.69, 39.28], [-4.68, 4.24, 37.82], [-6.77, 3.5, 37.82], [-5.94, 2.06, 36.38], [-5.52, 5.67, 36.37], [-4.69, 4.23, 34.91], [-6.77, 3.51, 34.93], [-5.94, 2.05, 33.49], [-5.52, 5.68, 33.47], [-4.69, 4.23, 31.98], [-6.76, 3.49, 32.0], [-5.99, 2.02, 30.56], [-5.41, -0.02, 30.68], [-7.23, 5.59, 40.59], [-9.2, 5.06, 40.57], [-8.43, 3.51, 39.31], [-8.01, 1.35, 39.28], [-7.18, 5.69, 37.82], [-9.27, 4.95, 37.82], [-8.43, 3.5, 36.38], [-8.02, 1.33, 36.37], [-7.18, 5.67, 34.92], [-9.26, 4.95, 34.94], [-8.43, 3.5, 33.49], [-8.02, 1.33, 33.49], [-7.17, 5.68, 31.99], [-9.26, 4.96, 32.06], [-8.5, 3.41, 30.66], [-7.97, 1.41, 30.75]], "largest_force_eV_per_A": 0.057}, "notes_on_the_results": {"warnings": ["The joined cell has rearranged, moving an atom of O in SrZnO₂ by 1.9 Å, and another search could end elsewhere.", "The crystals have begun to react or mix, and the values include that. These atoms have lost at least half of their shortest bonds to their own crystal, and are bonded to the other: 1 Zn of SrZnO₂ (from O to W) and 1 O of SrZnO₂ (from Zn to W)."]}, "run_times": ["structure search with the learned potential PET-MAD and D3 (160 atoms): 271 s on 16 vCPUs (Intel Xeon).", "r²SCAN+rVV10 potentials and edges of a bulk crystal in our DFT code (16 atoms): 10 s on 16 vCPUs (Intel Xeon).", "HSE06 band edges of a bulk crystal in our DFT code (16 atoms): 8 s on 16 vCPUs (AMD EPYC).", "r²SCAN+rVV10 relaxation of a slab in our DFT code, 3 runs (64 to 160 atoms): 70 to 810 s each on 16 vCPUs (AMD EPYC, Intel Xeon).", "r²SCAN+rVV10 single point of a slab in our DFT code (160 atoms): 173 s on 60 vCPUs (AMD EPYC).", "r²SCAN+rVV10 single point of a slab in our DFT code, 2 runs (64 to 96 atoms): 44 to 101 s each on 16 vCPUs (AMD EPYC)."]}